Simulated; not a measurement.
{"series": "The size of Se on a site of C in crystals with a gap, at the charge +2", "what_changes": "the host", "about": "These values are gathered from the members' own records, and the series may have further members that aren't given here. A pair of members is compared in the methods that have both. The methods disagree on it if two put it in opposite orders, each by more than any stated margin, and it's otherwise too close to tell if one is within that margin. Signs are counted likewise. A percentage is null where the mean size is within the margin. Agreement between methods doesn't show that they're right.", "quantities": [{"quantity": "the relaxation volume with the Fermi level tied to the conduction band's edge, in Å³", "methods_and_checks": ["Plane-wave PAW DFT, from supercells' stresses, with each method on its own lattice. Against measurements, and as a share of their mean size, HSE06 missed the volumes of 12 dopants in Si, Ge, GaAs and diamond by 20% on average, the pressure shifts of 16 levels in Si, Ge, GaAs and InP by 19%, and the traceless dipoles of 6 defects in Si and diamond by 26%, with every clear sign right. Most of those levels' shifts are largely the band's own. No other host was checked, and so no oxide or nitride."], "members": [{"member": "3C-SiC", "HSE06": 12.4, "DD-r²SCAN": 12.7, "r²SCAN": 12.8}, {"member": "4H-SiC", "HSE06": 13.8, "DD-r²SCAN": 14.0, "r²SCAN": 14.2}, {"member": "diamond", "HSE06": 12.9, "DD-r²SCAN": 13.1, "r²SCAN": 13.3}], "agreement": {"margin": 0.7, "all methods": {"on_each_member's_sign": {"agree": 3, "disagree": 0}, "on_each_pair's_order": {"agree": 2, "disagree": 0, "too_close_to_tell": 1}}, "DD-r²SCAN against HSE06": {"on_each_member's_sign": {"agree": 3, "disagree": 0}, "on_each_pair's_order": {"agree": 2, "disagree": 0, "too_close_to_tell": 1}, "mean_difference": 0.233, "mean_absolute_difference_as_percent_of_the_mean_size": 1.8, "mean_absolute_difference_in_changes_between_members_as_percent_of_their_mean_size": 7.1}, "r²SCAN against HSE06": {"on_each_member's_sign": {"agree": 3, "disagree": 0}, "on_each_pair's_order": {"agree": 2, "disagree": 0, "too_close_to_tell": 1}, "mean_difference": 0.4, "mean_absolute_difference_as_percent_of_the_mean_size": 3.1, "mean_absolute_difference_in_changes_between_members_as_percent_of_their_mean_size": 0.0}}}]}